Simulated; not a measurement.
{"formula": "FrNaH2", "space_group": "P4/nmm", "property": "effective masses", "method": {"name": "r²SCAN without spin–orbit coupling or phonons, as the bare bands' conductivity masses, averaged over each edge's carriers at 300 K", "program": "The DFT code and BoltzTraP2 26.3.1", "known_error": "In our tests against HSE06 with spin–orbit coupling, r²SCAN's mean masses were 8% off for the electrons of 12 semiconductors and 13% off for the holes of nine, which were mostly too light."}, "notes": ["A carrier's mass is the harmonic mean over directions.", "The distance to the next band is the least at one k-point, among the states within 0.1 eV of the edge.", "Values are capped at 50 mₑ. A heavier mass is only rough, and the interpolation's noise can make it far too light.", "Coordinates of k are in the reciprocal axes of the conventional cell.", "The remaining notes are on the crystal's structure and ground state.", "Nearly all the compounds of Fr from which the hull is built are copies of like elements' compounds, so a missing competing phase is likelier than usual.", "The gap in r²SCAN is typically 20 to 30% too narrow, by our tests."], "values": {"electron_mass_mₑ": 0.45, "electron_masses_by_direction_mₑ": {"in the ab plane": 0.44, "along c": 0.46}, "electron_density_of_states_mass_mₑ": 1.1, "effective_density_of_conduction_states_at_300_K_per_cm3": 2.9e+19, "conduction_bottom_at": "near k = (0.48, 0, 0)", "distance_to_the_next_conduction_band_eV": 0.0, "hole_mass_mₑ": 1.6, "hole_masses_by_direction_mₑ": {"in the ab plane": 1.0, "along c": "over 50"}, "hole_density_of_states_mass_mₑ": 2.8, "effective_density_of_valence_states_at_300_K_per_cm3": 1.1e+20, "valence_top_at": "Z", "distance_to_the_next_valence_band_eV": 0.8}, "structure": {"origin_choice": 2, "cell": {"a": 4.552, "c": 9.042}, "sites": [["Fr", "2c", 0.25, 0.25, 0.3192], ["Na", "2c", 0.25, 0.25, 0.9213], ["H", "2a", 0.75, 0.25, 0], ["H", "2c", 0.25, 0.25, 0.6714]], "relaxed_in": "r²SCAN", "starting_structure": "a guess, made by putting other elements into another crystal's structure, with its cell estimated from like compounds, by learned potentials and a fit to DFT's volumes"}, "ground_state": {"method": "r²SCAN", "program": "dft", "energy_above_hull_meV_per_atom": 3, "magnetic_order": "none"}, "notes_on_the_results": {"notes": ["Holes, whose edge lies at Z: 1.03 mₑ in the ab plane and 810 along c, with a harmonic mean of 1.55. Their density-of-states mass, with all bands and valleys, is 2.75 mₑ. At the edge's own wavevector, the next band lies 1.08 eV lower. Among the states within 0.1 eV of the edge, that vertical distance falls to about 0.80 eV."]}, "run_times": {"this_property": ["r²SCAN single point with band energies, 2 runs (8 atoms, 75 k-points): 8 s (bands at 40 k-points) and 20 s (bands at 97 k-points) on 4 vCPUs (Intel Xeon).", "r²SCAN single point with band energies, 4 runs (8 atoms, 75 k-points): from 5 s (bands at 164 k-points) to 23 s (bands at 320 k-points) on 16 vCPUs, summing to 49 s.", "BoltzTraP2, band interpolation and Boltzmann transport (8 atoms, 4 bands, 495 irreducible k-points): 12 s on 4 vCPUs (AMD EPYC).", "Together these used 16 vCPU-minutes."]}}